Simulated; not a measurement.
{"formula": "ZrNi4", "space_group": "C2/m", "property": "orbital make-up of the electronic states", "method": {"name": "r²SCAN, with Löwdin's projections of the states", "program": "our DFT code", "known_error": "In our tests on 61 crystals, our DFT code and VASP agreed within 0.05 eV on a centre and 1 point on a share nine times in ten, but another choice of orbitals often changes a share by 10 to 60% of itself, and typically moves a centre by 0.1 eV, or by 0.3 for an early metal's d and 0.7 for a metal's p."}, "notes": ["Our DFT code projects the states on free atoms' orbitals, made orthogonal by Löwdin's method, and our own script averages over energy, so counts and shares are approximate.", "A shell's centre is the mean energy of the middle 80% of its filled states, over all its element's atoms, and its marks are the means around their 10% and 90% points. Its count includes its share of the bonds, so a formally empty shell has one too.", "Energies are from the Fermi level, and states are counted down to −12 eV, or −17 for Zr 4d. A shell may have gaps between its marks, so its centre is a mean and needn't be a level. Weight in a distant band can pull a mark far out, and the centre too.", "Densities of states are of both spins, and are converged to about 5%, except beside narrow peaks and in dips. Those at the Fermi level are averaged over about 0.1 eV, so beside a steep edge they take in its tail.", "The rest of the states lies in shells that aren't named, such as most elements' outer s, or in no orbital, as between the atoms. Most metals' empty p shells aren't projected on, so their neighbours' counts and shares take in part of that weight."], "caution": "The crystal's structure or ground state is in some doubt; see the notes after the results.", "values": {"filled_shells": {"Zr 4d": {"electrons_per_atom": 3.1, "centre_eV": -2.77, "lower_mark_eV": -4.9, "upper_mark_eV": -0.7}, "Ni 3d": {"electrons_per_atom": 8.8, "centre_eV": -2.07, "lower_mark_eV": -3.8, "upper_mark_eV": -0.6}}, "states_at_the_fermi_level_per_eV_per_atom": 0.9, "mean_states_per_eV_per_atom_in_ranges_from_the_fermi_level": {"−1.5 to 0 eV": 1.98, "−0.3 to 0 eV": 1.02, "0 to 0.3 eV": 0.75, "0 to 1.5 eV": 0.67}, "shares_at_the_fermi_level_percent": {"Ni 3d": 76, "Zr 4d": 12, "the rest": 12}, "states_at_the_fermi_level_per_eV_per_atom_of_its_element": {"Zr 4d": 0.56, "Ni 3d": 0.85}}, "structure": {"cell": {"a": 4.681, "b": 8.153, "c": 10.006, "beta": 99.81}, "sites": [["Zr", "2a", 0, 0, 0], ["Zr", "4i", 0.1334, 0, 0.3541], ["Ni", "4g", 0, 0.3332, 0], ["Ni", "4i", 0.4286, 0, 0.8006], ["Ni", "8j", 0.1478, 0.3349, 0.4071], ["Ni", "8j", 0.1771, 0.2493, 0.8001]], "relaxed_in": "r²SCAN", "starting_structure": "a guess, made by putting other elements into another crystal's structure, and relaxing or resizing it with learned potentials"}, "ground_state": {"method": "r²SCAN", "program": "our DFT code", "energy_above_hull_meV_per_atom": 2, "magnetic_order": "ferromagnetic", "kind_of_order_is_decided_in_this_method": false}, "notes_on_the_results": {"notes": ["Within 1.5 eV of the Fermi level the density of states, per eV and atom and averaged over about 0.1 eV, is highest (3.03) at −1.05 eV. It stays above half of that from −1.58 to −0.53 eV, which reaches beyond those 1.5 eV. Within 1.5 eV of the Fermi level it is lowest (0.54) at +0.55 eV.", "The remaining notes are on the crystal's structure and ground state.", "The magnetic order is undecided, since the lowest states are too close to rank with confidence. DFT often gives a metal weak moments that the real one lacks, so this one's may not be real."]}, "run_times": {"this_property": ["Our DFT code, r²SCAN single point with density of states (15 atoms, 324 k-points, 1,792-point k-mesh for the density of states, spin-polarised): 7.3 min on 16 vCPUs (Intel Xeon)."]}}